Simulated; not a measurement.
{"step": "BCl* → B* + Cl*", "face": "Ru(0001)", "method": "r²SCAN+rVV10 single points in two plane-wave PAW programs, our DFT code and VASP 6.6.1 (at 600 eV, mostly on its GW or hard potentials, with real-space projectors and from a rough start in RPBE), on a saddle and the minima on its two sides, as rev-vdW-DF2 made them from a learned potential's path. They share the slab of 64 atoms, the k-mesh and the smearing. Both values are without spin, so that they can be compared. rev-vdW-DF2 found no moment at the saddle, though r²SCAN may have a lower, magnetic state. The minima needn't be the lowest states of the reactants and products, and a star marks what is adsorbed. This tests the programs, and says nothing of the functional's own error.", "bonded": {"before": "B to 3 Ru", "top": "B to 3 Ru; Cl to 2 Ru", "after": "B to 3 Ru; Cl to 3 Ru"}, "top_above_the_minimum_before_it_eV": {"our DFT code": 0.536, "VASP": 0.542, "difference": "0.006 eV, 1.1% of their mean size"}, "top_above_the_minimum_after_it_eV": {"our DFT code": 0.764, "VASP": 0.763, "difference": "0.001 eV, 0.1% of their mean size"}, "run_times": ["r²SCAN+rVV10 single point on a slab in our DFT code, with a search for lower electronic states, 3 runs (66 atoms): 201 to 474 s each on 16 vCPUs (Intel Xeon)."]}